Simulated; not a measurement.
{"formula": "La2BeSb4", "space_group": "P-4m2", "property": "Bader charges", "method": {"name": "r²SCAN+rVV10, with Bader's analysis of the density", "program": "our DFT code", "known_error": "In our tests on over 100 crystals, our DFT code's and VASP's mean charges of an element differed by 0.01 e in the median, and by about 0.3 e at most, in perchlorates, where our DFT code's match a calculation with all the electrons."}, "notes": ["Sites are numbered by element in the order of the structure's list, and are given only where an element's atoms differ by 0.05 e or more.", "A Bader charge is not an oxidation state: in a salt it's usually smaller, and in an alloy it also counts how the atoms share the space.", "Our own script averages the atoms' charges, and gives any maximum of the density on a bond between two like atoms of a non-metal or metalloid to those atoms.", "Electrons between the atoms, as in an electride, count as an atom's unless the density has a maximum there.", "The values leave out spin–orbit coupling."], "structure": {"cell": {"a": 4.356, "c": 10.028}, "sites": [["La", "2g", 0, 0.5, 0.2396], ["Be", "1a", 0, 0, 0], ["Sb", "1c", 0.5, 0.5, 0.5], ["Sb", "1d", 0, 0, 0.5], ["Sb", "2g", 0, 0.5, 0.8714]], "relaxed_in": "r²SCAN+rVV10", "starting_structure": "a guess, made by putting other elements into another crystal's structure, and relaxing or resizing it with learned potentials"}, "values": {"mean_charges_e": {"La": 1.5, "Be": 1.31, "Sb": -1.08}, "charges_of_unlike_sites_e": {"Sb1": -0.56, "Sb2": -0.55, "Sb3": -1.6}, "mean_basin_volumes_Å3": {"La": 22.8, "Be": 4.2, "Sb": 35.1}}, "ground_state": {"method": "r²SCAN+rVV10", "program": "our DFT code", "energy_above_hull_meV_per_atom": 0, "magnetic_order": "none"}, "run_times": {"this_property": ["Our DFT code, r²SCAN+rVV10 single point with Bader charges (7 atoms, 486 k-points): 52 s on 4 vCPUs (Intel Xeon)."]}}